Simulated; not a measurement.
{"series": "The (10-10) films of Co (hcp) with both faces ending in Co that, as cut, lies 0.71 Å above the next layer", "what_changes": "the thickness", "about": "These values are gathered from the members' own records, and the series may have further members that aren't given here. A pair of members is compared in the methods that have both. The methods disagree on it if two put it in opposite orders, each by more than any stated margin, and it's otherwise too close to tell if one is within that margin. Signs are counted likewise. A percentage is null where the mean size is within the margin. Agreement between methods doesn't show that they're right.", "quantities": [{"quantity": "the ballistic conductance per area along [1-210], in 1/(fΩ m²)", "methods_and_checks": ["Plane-wave DFT in VASP, for perfect, free-standing cuts through the crystal, relaxed in PBEsol in their shortest repeat, and scaled to each other method's lattice. Sizes are nominal. The ballistic conductance counts the open channels at 300 K, and isn't a resistivity. It hasn't been checked against measurements."], "members": [{"member": "0.43 nm, of Co4", "PBEsol": 1.51, "r²SCAN": 1.53, "RPBE": 1.44}, {"member": "0.64 nm, of Co6", "PBEsol": 1.24, "r²SCAN": 1.28, "RPBE": 1.2}, {"member": "1.06 nm, of Co10", "PBEsol": 1.2, "r²SCAN": 1.19, "RPBE": 1.16}, {"member": "1.70 nm, of Co16", "PBEsol": 1.14, "r²SCAN": 1.12, "RPBE": 1.08}, {"member": "2.98 nm, of Co28", "note": "A start with moments didn't settle or gave no result, so a lower magnetic state may be missed.", "PBEsol": 1.11, "r²SCAN": 1.07, "RPBE": 1.06}], "agreement": {"margin": 0.03, "all methods": {"on_each_member's_sign": {"agree": 5, "disagree": 0}, "on_each_pair's_order": {"agree": 9, "disagree": 0, "too_close_to_tell": 1}}, "r²SCAN against PBEsol": {"on_each_member's_sign": {"agree": 5, "disagree": 0}, "on_each_pair's_order": {"agree": 9, "disagree": 0, "too_close_to_tell": 1}, "mean_difference": -0.002, "mean_absolute_difference_as_percent_of_the_mean_size": 2.1, "mean_absolute_difference_in_changes_between_members_as_percent_of_their_mean_size": 22.2}, "RPBE against PBEsol": {"on_each_member's_sign": {"agree": 5, "disagree": 0}, "on_each_pair's_order": {"agree": 9, "disagree": 0, "too_close_to_tell": 1}, "mean_difference": -0.052, "mean_absolute_difference_as_percent_of_the_mean_size": 4.2, "mean_absolute_difference_in_changes_between_members_as_percent_of_their_mean_size": 8.9}}}, {"quantity": "the ballistic conductance per area along [0001], in 1/(fΩ m²)", "methods_and_checks": ["Plane-wave DFT in VASP, for perfect, free-standing cuts through the crystal, relaxed in PBEsol in their shortest repeat, and scaled to each other method's lattice. Sizes are nominal. The ballistic conductance counts the open channels at 300 K, and isn't a resistivity. It hasn't been checked against measurements."], "members": [{"member": "0.43 nm, of Co4", "PBEsol": 1.28, "r²SCAN": 1.03, "RPBE": 1.19}, {"member": "0.64 nm, of Co6", "PBEsol": 0.905, "r²SCAN": 0.903, "RPBE": 0.901}, {"member": "1.06 nm, of Co10", "PBEsol": 1.03, "r²SCAN": 0.992, "RPBE": 0.981}, {"member": "1.70 nm, of Co16", "PBEsol": 1.07, "r²SCAN": 1.03, "RPBE": 1.02}, {"member": "2.98 nm, of Co28", "note": "A start with moments didn't settle or gave no result, so a lower magnetic state may be missed.", "PBEsol": 1.11, "r²SCAN": 1.08, "RPBE": 1.05}], "agreement": {"margin": 0.04, "all methods": {"on_each_member's_sign": {"agree": 5, "disagree": 0}, "on_each_pair's_order": {"agree": 5, "disagree": 1, "too_close_to_tell": 4}}, "r²SCAN against PBEsol": {"on_each_member's_sign": {"agree": 5, "disagree": 0}, "on_each_pair's_order": {"agree": 5, "disagree": 1, "too_close_to_tell": 4}, "mean_difference": -0.072, "mean_absolute_difference_as_percent_of_the_mean_size": 6.7, "mean_absolute_difference_in_changes_between_members_as_percent_of_their_mean_size": 61.0}, "RPBE against PBEsol": {"on_each_member's_sign": {"agree": 5, "disagree": 0}, "on_each_pair's_order": {"agree": 8, "disagree": 0, "too_close_to_tell": 2}, "mean_difference": -0.0506, "mean_absolute_difference_as_percent_of_the_mean_size": 4.7, "mean_absolute_difference_in_changes_between_members_as_percent_of_their_mean_size": 22.0}}}, {"quantity": "the excess energy over the bulk and any surplus element, for the nominal surface, as a mean of both faces, in J/m²", "methods_and_checks": ["Plane-wave DFT in VASP, for perfect, free-standing cuts through the crystal, relaxed in PBEsol in their shortest repeat, and scaled to each other method's lattice. Sizes are nominal. The ballistic conductance counts the open channels at 300 K, and isn't a resistivity. It hasn't been checked against measurements."], "members": [{"member": "0.43 nm, of Co4", "PBEsol": 2.68, "r²SCAN": 2.32, "RPBE": 1.99}, {"member": "0.64 nm, of Co6", "PBEsol": 2.69, "r²SCAN": 2.35, "RPBE": 2.01}, {"member": "1.06 nm, of Co10", "PBEsol": 2.69, "r²SCAN": 2.34, "RPBE": 2.0}, {"member": "1.70 nm, of Co16", "PBEsol": 2.69, "r²SCAN": 2.34, "RPBE": 2.0}, {"member": "2.98 nm, of Co28", "note": "A start with moments didn't settle or gave no result, so a lower magnetic state may be missed.", "PBEsol": 2.69, "r²SCAN": 2.34, "RPBE": 2.0}], "agreement": {"margin": 0.03, "all methods": {"on_each_member's_sign": {"agree": 5, "disagree": 0}, "on_each_pair's_order": {"agree": 0, "disagree": 0, "too_close_to_tell": 10}}, "r²SCAN against PBEsol": {"on_each_member's_sign": {"agree": 5, "disagree": 0}, "on_each_pair's_order": {"agree": 0, "disagree": 0, "too_close_to_tell": 10}, "mean_difference": -0.35, "mean_absolute_difference_as_percent_of_the_mean_size": 13.0, "mean_absolute_difference_in_changes_between_members_as_percent_of_their_mean_size": null}, "RPBE against PBEsol": {"on_each_member's_sign": {"agree": 5, "disagree": 0}, "on_each_pair's_order": {"agree": 0, "disagree": 0, "too_close_to_tell": 10}, "mean_difference": -0.688, "mean_absolute_difference_as_percent_of_the_mean_size": 25.6, "mean_absolute_difference_in_changes_between_members_as_percent_of_their_mean_size": null}}}]}